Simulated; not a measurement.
{"formula": "TlAg(SO4)2", "space_group": "C2/m", "property": "orbital make-up of the electronic states", "method": {"name": "r²SCAN, with Löwdin's projections of the states", "program": "our DFT code", "known_error": "In our tests on 61 crystals, our DFT code and VASP agreed within 0.05 eV on a centre and 1 point on a share nine times in ten, but another choice of orbitals often changes a share by 10 to 60% of itself, and typically moves a centre by 0.1 eV, or by 0.3 for an early metal's d and 0.7 for a metal's p."}, "notes": ["Our DFT code projects the states on free atoms' orbitals, made orthogonal by Löwdin's method, and our own script averages over energy, so counts and shares are approximate.", "A shell's centre is the mean energy of the middle 80% of its filled states, over all its element's atoms, and its marks are the means around their 10% and 90% points. Its count includes its share of the bonds, so a formally empty shell has one too.", "Energies are from the valence-band top, and states are counted down to −12 eV, or −17 for Tl 6s. A shell may have gaps between its marks, so its centre is a mean and needn't be a level. Weight in a distant band can pull a mark far out, and the centre too.", "The shares of the highest filled and the lowest empty state are means over any states that are degenerate with them. Those within 0.3 eV can differ, since a flatter band nearby can outweigh that state.", "The rest of the states lies in shells that aren't named, such as most elements' outer s, or in no orbital, as between the atoms. Most metals' empty p shells aren't projected on, so their neighbours' counts and shares take in part of that weight.", "These states are calculated without spin–orbit coupling, which would split Tl 6p.", "The remaining notes are on the crystal's structure and ground state.", "r²SCAN puts Cu's and Ag's filled d levels too high, so such a compound's gap is typically 0.8 to 1.5 eV too narrow, and can close."], "caution": "Some of these results are doubtful; see the notes after them.", "values": {"filled_shells": {"Tl 6s": {"electrons_per_atom": 0.7, "centre_eV": -7.61, "lower_mark_eV": -10.9, "upper_mark_eV": -3.0}, "Tl 6p": {"electrons_per_atom": 0.7, "centre_eV": -6.71, "lower_mark_eV": -10.3, "upper_mark_eV": -3.5}, "Ag 4d": {"electrons_per_atom": 9.9, "centre_eV": -0.86, "lower_mark_eV": -2.4, "upper_mark_eV": -0.2}, "S 3p": {"electrons_per_atom": 1.2, "centre_eV": -7.16, "lower_mark_eV": -8.8, "upper_mark_eV": -4.6}, "O 2p": {"electrons_per_atom": 4.8, "centre_eV": -4.04, "lower_mark_eV": -8.1, "upper_mark_eV": -1.6}}, "shares_within_0.3_eV_of_the_valence_band_top_percent": {"Ag 4d": 73, "O 2p": 23, "S 3p": 1, "the rest": 3}, "shares_within_0.3_eV_of_the_conduction_band_bottom_percent": {"Tl 6s": 50, "O 2p": 25, "S 3p": 3, "Ag 4d": 1, "the rest": 21}, "shares_of_the_highest_filled_state_percent": {"Ag 4d": 70, "O 2p": 27, "the rest": 3}, "shares_of_the_lowest_empty_state_percent": {"Tl 6s": 45, "O 2p": 22, "S 3p": 2, "the rest": 31}}, "structure": {"cell": {"a": 8.267, "b": 5.402, "c": 7.503, "beta": 90.57}, "sites": [["Tl", "2a", 0, 0, 0], ["Ag", "2c", 0, 0, 0.5], ["S", "4i", 0.3627, 0, 0.2278], ["O", "4i", 0.266, 0, 0.0596], ["O", "4i", 0.2699, 0, 0.3895], ["O", "8j", 0.0295, 0.2754, 0.7762]], "relaxed_in": "r²SCAN", "starting_structure": "a guess, made by putting other elements into another crystal's structure, and relaxing or resizing it with learned potentials"}, "ground_state": {"method": "r²SCAN", "program": "our DFT code", "energy_above_hull_meV_per_atom": 0, "magnetic_order": "none"}, "notes_on_the_results": {"notes": ["What a shell has below the lowest energy that is counted, as in the 2s bands of N, O and F, is left out, so its count can be short. That limit may run through a band here, so the marks and centres of Tl 6p may depend on it."]}, "run_times": {"this_property": ["Our DFT code, r²SCAN single point with density of states (12 atoms, 144 k-points, 1,152-point k-mesh for the density of states): 26 s on 16 vCPUs (Intel Xeon)."]}}